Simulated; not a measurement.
{"formula": "Zr2(PO4)2(SeO4)", "space_group": "Cc", "property": "band gap", "method": {"name": "HSE06, without phonons or spin–orbit coupling, but for the values that name the coupling", "program": "dft"}, "notes": ["Coordinates of k are in the reciprocal axes of the conventional cell."], "values": {"band_gap_eV": 5.43, "gap_type": "direct", "valence_top_at": "zone-boundary point k = (1, 0, 0)", "conduction_bottom_at": "zone-boundary point k = (1, 0, 0)", "least_direct_gap_eV": 5.43, "band_gap_with_spin_orbit_eV": 5.43}, "structure": {"cell": {"a": 15.538, "b": 9.019, "c": 9.275, "beta": 124.07}, "sites": [["Zr", "4a", 0, 0.2306, 0], ["Zr", "4a", 0.2155, 0.2543, 0.6441], ["P", "4a", 0.1124, 0.0274, 0.8272], ["P", "4a", 0.2472, 0.3933, 0.3257], ["Se", "4a", 0.4588, 0.0964, 0.8075], ["O", "4a", 0.0332, 0.068, 0.1702], ["O", "4a", 0.0485, 0.1234, 0.8715], ["O", "4a", 0.0617, 0.3231, 0.4692], ["O", "4a", 0.1473, 0.3209, 0.1747], ["O", "4a", 0.1702, 0.1279, 0.7764], ["O", "4a", 0.1859, 0.072, 0.4809], ["O", "4a", 0.2422, 0.4389, 0.7904], ["O", "4a", 0.2549, 0.368, 0.4967], ["O", "4a", 0.3447, 0.3296, 0.3446], ["O", "4a", 0.3646, 0.1668, 0.8156], ["O", "4a", 0.463, 0.0821, 0.3317], ["O", "4a", 0.4433, 0.127, 0.6218]], "relaxed_in": "r²SCAN", "starting_structure": "a guess, made by putting other elements into another crystal's structure, and relaxing or resizing it with learned potentials"}, "ground_state": {"method": "r²SCAN", "program": "dft", "energy_above_hull_meV_per_atom": 0, "band_gap_eV": 4.16, "magnetic_order": "none"}, "notes_on_the_results": {"notes": ["Spin–orbit coupling doesn't change the gap in r²SCAN on this structure, and so is taken not to change HSE06's."], "on_the_method": {"known_error": "In our tests on crystals other than halides to which it gave 4 to 6 eV, HSE06 missed 14 measured band gaps by 0.4 eV on average, nearly always too narrow, and 28 edges of absorption by as much, either way."}}, "run_times": {"this_property": ["HSE06 single point with band energies (34 atoms, 12 k-points, bands at 4 k-points): 86 s on 16 vCPUs (AMD EPYC).", "r²SCAN+SOC single point with band energies (34 atoms, 16 k-points, with a search for the band edges over many further k-points): 2.7 min on 16 vCPUs (AMD EPYC).", "Together these used 67 vCPU-minutes.", "Of these, the runs added for a study of the band edges with spin–orbit coupling (methods run: r²SCAN+SOC) used 44 vCPU-minutes.", "A calculation may also rest on runs that weren't added for it."]}}